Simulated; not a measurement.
{"material": "P-3m1 La₂O₃(0001) on C2/m MgV₂O₆(001)", "family": "junctions of semiconductors and insulators", "design": {"substrate": "MgV2O6", "film": "La2O3", "fit": 1}, "method": "One abrupt interface between two stoichiometric slabs in vacuum, at 0 K, with the film strained to the substrate. Indices are on the axes of each space group's standard setting. Each crystal was relaxed beforehand in r²SCAN+rVV10 in VASP. The learned potential PET-MAD ranked its faces and endings, and with D3 chose the arrangement, and but for magnetic metals and some other magnets set the film's thinning and inner displacements and each slab's far face, which DFT holds as they are. r²SCAN+rVV10 in our DFT code (PAW, 480 eV, dipole correction) relaxed up to 6 Å on each side of the interface, and the same atoms of each slab alone, for up to three pairs of endings. The values are those of the pair with the highest work of separation less the cost of its two cuts, which is the potential's less what the bare slabs gain in DFT. Band edges are those of the unstrained bulk crystals in HSE06, plus any spin–orbit shift from r²SCAN in VASP, lined up by the atoms' potentials in each slab's middle, and followed to the interface along any field there.", "check_against_measurements": {"summary": "The valence offsets were compared with published measurements on 103 pairs, whatever face was measured, and the conduction offsets on 40, many of them derived from measured gaps. They were 0.91 and 0.93 eV off (root mean square). Half of the valence offsets were within 0.38 eV, but 19 missed by over 1 eV, and the worst by 3.9 eV. Sorted afterwards, those with a face that is said to be made neutral by a partly filled plane, or with a warning of a field, did no better than predicting no change, and those with a gap of over 6 eV were about 1.2 eV off. The work and the dipole are unchecked. About a fifth of the library was added after this comparison: most of its magnets, ordered alloys and semimetals, every crystal of over 24 atoms, and those with Pr, Nd or a noble gas.", "properties": {"valence offset": {"bar": "missed, with a mean error in a change of 0.92 eV, against a bar of 0.35 and 1.76 for predicting no change", "least_change_taken_as_resolved": "0.95 eV"}, "conduction offset": {"bar": "missed, with a mean error in a change of 0.70 eV, against a bar of 0.35 and 1.42 for predicting no change", "least_change_taken_as_resolved": "0.95 eV"}}}, "known_limit": "Our DFT code often warns that a k-mesh, which is shifted off Γ, lacks the crystal's symmetry. For 107 bulk crystals with that warning, the HSE06 gaps were within 0.1 eV of VASP's. Its effect on the slabs is untested.", "warnings": ["Nothing tests how far the two crystals would react in time, or whether this interface could be grown. Other faces, endings or oxygen contents can give very different values."], "caution": "Some of these results are doubtful; see the notes after them.", "substrate": {"formula": "MgV2O6", "space_group": "C2/m", "lattice_lengths_A": [9.242, 3.469, 6.634], "face": "(001)", "cells_in_the_ending": 1, "outer_planes_before_relaxing": "O, V at 0.5 Å, O at 0.9 Å, O at 2.0 Å", "on_the_relaxed_bare_face": "each element's outermost atom lies at a depth of 0.0 Å for O, 0.6 Å for V and 2.8 Å for Mg", "hse06_gap_eV": 3.98, "r2scan_rvv10_gap_without_spin_orbit_coupling_eV": 2.85, "spin_orbit_coupling_included": false, "bare_ionisation_energy_eV": 8.02, "bare_electron_affinity_eV": 4.04}, "film": {"formula": "La2O3", "space_group": "P-3m1", "lattice_lengths_A": [3.924, 3.924, 6.077], "face": "(0001)", "cells_in_the_ending": 1, "outer_planes_before_relaxing": "O, La at 0.7 Å, O at 2.1 Å", "on_the_relaxed_bare_face": "each element's outermost atom lies at a depth of 0.0 Å for O and 0.6 Å for La", "note": "The lattice lengths are the unstrained crystal's, and the bare levels the strained film's.", "hse06_gap_eV": 5.27, "r2scan_rvv10_gap_without_spin_orbit_coupling_eV": 4.18, "spin_orbit_coupling_included": true, "bare_ionisation_energy_eV": 6.26, "bare_electron_affinity_eV": 0.99}, "fit": "6 cells of La₂O₃(0001) on 5 of MgV₂O₆(001), with [1-100] along [1-30], in 80.1 Å² and 225 atoms; the film is strained by +4.8% and −4.4% in the plane and +0.3% along its normal", "values": {"valence_offset_eV": 0.5, "conduction_offset_eV": 1.79, "work_of_separation_J_per_m2": 1.41, "shortest_distance_across_A": 1.78, "interface_dipole_eV": -1.26, "alignment": "staggered (type II), with the lower conduction edge in MgV₂O₆ and the higher valence edge in La₂O₃"}, "standard_errors": {}, "definitions": {"valence_offset_eV": "The film's valence edge less the substrate's.", "conduction_offset_eV": "The film's conduction edge less the substrate's.", "work_of_separation_J_per_m2": "The energy to part the interface into two relaxed slabs, with the film still strained.", "shortest_distance_across_A": "The shortest distance between an atom of the substrate and one of the film.", "interface_dipole_eV": "How far joining raises the film's levels against the substrate's, from where a common vacuum level puts them."}, "search": ["the learned potential PET-MAD, with D3's dispersion, relaxed 32 placings, and has a work of separation of 1.53 J/m² for this one", "MgV₂O₆ ends, before relaxing and in one cell of its face, in O, V at 0.5 Å, O at 0.9 Å, O at 2.0 Å", "La₂O₃ ends, before relaxing and in one cell of its face, in O, La at 0.7 Å, O at 2.1 Å"], "other_endings": [], "bonding": "shortest distance across 1.78 Å (O–V, the film's atom first); contacts within 1.17 times their covalent radii and 0.7 Å of both atoms' shortest: O–V 3.7 per nm² at 1.78–1.93 Å, La–O 10.0 per nm² at 2.46–2.84 Å", "structure": {"cell_A": [[5.203, 4.621, 0.0], [-6.938, 9.242, 0.0], [0.0, 0.0, 50.4]], "symbols": "O V O O Mg O O V O O V O O Mg O O V O O V O O Mg O O V O O V O O Mg O O V O O V O O Mg O O V O O V O O Mg O O V O O V O O Mg O O V O O V O O Mg O O V O O V O O Mg O O V O O V O O Mg O O V O O V O O Mg O O V O O V O O Mg O O V O O V O O Mg O O V O O V O O Mg O O V O O V O O Mg O O V O O La O La O O La O La O O La O La O O La O La O O La O La O O La O La O O La O La O O La O La O O La O La O O La O La O O La O La O O La O La O O La O La O O La O La O O La O La O O La O La O O La O La O O La O La O", "substrate_atoms": 135, "positions_from_the_learned_potential_A": [[-1.73, 10.29, 7.22], [0.0, 10.53, 7.87], [-5.2, 7.46, 8.34], [0.0, 9.61, 9.27], [-5.21, 8.56, 10.03], [-1.73, 12.05, 10.73], [-1.73, 9.6, 11.77], [-1.73, 11.22, 12.18], [0.0, 11.47, 12.72], [-1.73, 12.91, 13.47], [-5.2, 8.55, 14.0], [-1.73, 10.18, 14.4], [-5.2, 7.72, 15.46], [-1.73, 11.2, 16.13], [0.0, 10.07, 16.81], [-1.73, 12.23, 17.87], [-1.73, 13.86, 18.27], [-1.73, 9.5, 18.8], [-0.0, 10.94, 19.55], [-1.73, 11.24, 20.05], [-1.74, 12.85, 20.5], [-1.66, 10.45, 21.53], [-3.26, 9.33, 22.25], [-4.03, 7.83, 23.3], [0.1, 10.56, 24.97], [-5.19, 7.53, 24.43], [-1.54, 12.46, 23.78], [0.0, 5.67, 7.22], [1.74, 5.91, 7.87], [1.74, 7.46, 8.34], [1.74, 4.99, 9.27], [1.73, 8.56, 10.03], [0.0, 7.42, 10.73], [0.0, 4.98, 11.77], [0.0, 6.6, 12.18], [1.73, 6.85, 12.72], [-0.0, 8.28, 13.47], [1.73, 8.55, 14.0], [-0.0, 5.56, 14.4], [1.73, 7.72, 15.46], [0.0, 6.58, 16.13], [1.73, 5.45, 16.81], [0.0, 7.61, 17.87], [0.0, 9.24, 18.27], [0.0, 4.88, 18.8], [1.73, 6.32, 19.55], [0.0, 6.57, 20.05], [-0.01, 8.2, 20.42], [-0.03, 5.75, 21.52], [-1.77, 4.66, 22.2], [1.66, 8.2, 22.86], [1.78, 5.67, 23.83], [1.72, 7.24, 24.23], [0.13, 7.51, 25.06], [-3.47, 5.67, 7.22], [-1.73, 5.91, 7.87], [-1.73, 7.46, 8.34], [-1.73, 4.99, 9.27], [-1.74, 8.56, 10.03], [-3.47, 7.42, 10.73], [-3.47, 4.98, 11.77], [-3.47, 6.6, 12.18], [-1.73, 6.85, 12.72], [-3.47, 8.28, 13.47], [-1.73, 8.55, 14.0], [-3.47, 5.56, 14.4], [-1.73, 7.72, 15.46], [-3.47, 6.58, 16.13], [-1.73, 5.45, 16.81], [-3.47, 7.61, 17.87], [-3.47, 9.24, 18.27], [-3.47, 4.88, 18.8], [-1.73, 6.32, 19.55], [-3.46, 6.62, 20.05], [-3.43, 8.22, 20.5], [-3.47, 5.77, 21.5], [0.08, 9.31, 22.03], [-1.45, 8.45, 23.01], [-1.76, 5.8, 23.86], [-1.51, 7.36, 24.29], [-2.35, 7.68, 25.77], [-5.2, 10.29, 7.22], [-3.47, 10.53, 7.87], [-3.46, 12.08, 8.34], [-3.47, 9.61, 9.27], [3.47, 3.94, 10.03], [1.74, 2.8, 10.73], [-5.2, 9.6, 11.77], [1.74, 1.97, 12.18], [-3.47, 11.47, 12.72], [1.73, 3.66, 13.47], [3.47, 3.93, 14.0], [-5.2, 10.18, 14.4], [3.47, 3.1, 15.46], [1.73, 1.96, 16.13], [-3.47, 10.07, 16.81], [1.73, 2.99, 17.87], [1.73, 4.62, 18.27], [-5.2, 9.5, 18.8], [-3.47, 10.94, 19.55], [1.72, 1.86, 20.15], [1.68, 3.49, 20.53], [-5.2, 10.25, 21.61], [4.94, 4.59, 22.27], [3.18, 3.52, 22.86], [-3.3, 10.36, 24.17], [-3.48, 12.0, 24.35], [1.71, 2.94, 24.91], [3.47, 5.67, 7.22], [0.0, 1.29, 7.87], [0.0, 2.84, 8.34], [0.0, 0.37, 9.27], [-0.0, 3.94, 10.03], [-1.73, 2.8, 10.73], [3.47, 4.98, 11.77], [3.47, 6.6, 12.18], [0.0, 2.22, 12.72], [-1.73, 3.66, 13.47], [0.0, 3.93, 14.0], [3.47, 5.56, 14.4], [0.0, 3.1, 15.46], [3.47, 6.58, 16.13], [0.0, 0.83, 16.81], [-1.73, 2.99, 17.87], [-1.73, 4.62, 18.27], [3.47, 4.88, 18.8], [-0.0, 1.7, 19.55], [3.47, 6.59, 20.07], [-1.72, 3.59, 20.49], [3.45, 5.78, 21.53], [1.56, 4.56, 22.2], [-0.17, 3.6, 23.17], [-0.18, 1.09, 24.06], [-0.09, 2.63, 24.56], [-1.99, 3.06, 25.03], [-0.02, 6.58, 43.18], [2.1, 5.76, 42.58], [1.58, 8.18, 41.0], [-0.27, 6.7, 39.5], [1.85, 5.88, 38.83], [-0.31, 6.71, 37.07], [1.81, 5.9, 36.41], [1.46, 8.24, 34.91], [-0.34, 6.73, 33.4], [1.78, 5.91, 32.75], [-0.53, 6.71, 30.92], [1.68, 5.86, 30.33], [1.29, 7.89, 29.09], [-0.58, 6.95, 27.42], [1.46, 5.99, 26.89], [2.29, 3.5, 43.18], [-2.53, 11.93, 42.58], [3.89, 5.1, 41.0], [2.04, 3.61, 39.5], [-2.78, 12.05, 38.83], [2.0, 3.63, 37.07], [-2.81, 12.06, 36.41], [3.77, 5.16, 34.91], [1.97, 3.64, 33.4], [-2.84, 12.08, 32.75], [2.05, 3.59, 31.03], [-2.79, 12.17, 30.29], [3.66, 5.18, 28.72], [1.78, 3.77, 27.24], [-2.96, 12.36, 26.08], [-1.47, 2.73, 43.18], [0.65, 1.91, 42.58], [0.14, 4.33, 41.0], [-1.72, 2.84, 39.5], [0.4, 2.03, 38.83], [-1.75, 2.86, 37.07], [0.37, 2.05, 36.41], [0.02, 4.39, 34.91], [-1.79, 2.87, 33.4], [0.34, 2.06, 32.75], [-1.79, 2.82, 31.01], [0.34, 2.13, 30.34], [0.08, 4.2, 29.04], [-2.15, 2.95, 27.47], [-0.08, 2.44, 26.51], [-2.34, 9.66, 43.18], [-0.22, 8.84, 42.58], [-0.73, 11.26, 41.0], [-2.58, 9.78, 39.5], [-0.47, 8.97, 38.83], [-2.62, 9.79, 37.07], [-0.5, 8.98, 36.41], [-0.85, 11.33, 34.91], [-2.65, 9.81, 33.4], [-0.53, 9.0, 32.75], [-2.66, 9.9, 30.93], [-0.57, 8.99, 30.25], [-0.88, 12.17, 28.62], [-2.85, 9.79, 26.91], [-0.74, 9.35, 27.71], [-6.09, 8.89, 43.18], [-3.97, 8.07, 42.58], [-4.49, 10.49, 41.0], [-6.34, 9.01, 39.5], [-4.22, 8.19, 38.83], [-6.38, 9.02, 37.07], [-4.26, 8.21, 36.41], [-4.61, 10.56, 34.91], [-6.41, 9.04, 33.4], [-4.29, 8.22, 32.75], [-6.46, 9.11, 31.05], [-4.35, 8.32, 30.27], [-4.76, 10.7, 28.39], [-6.66, 9.35, 27.2], [-4.89, 8.44, 25.94], [-3.78, 5.81, 43.18], [-1.66, 4.99, 42.58], [-2.18, 7.41, 41.0], [-4.03, 5.93, 39.5], [-1.91, 5.11, 38.83], [-4.07, 5.94, 37.07], [-1.95, 5.13, 36.41], [-2.3, 7.47, 34.91], [-4.1, 5.95, 33.4], [-1.98, 5.14, 32.75], [-4.17, 5.97, 30.85], [-2.05, 5.02, 30.27], [-2.93, 7.95, 28.48], [-4.28, 6.32, 27.23], [-2.25, 5.29, 27.72]], "relaxed_positions_A": [[-1.73, 10.29, 7.22], [0.0, 10.53, 7.87], [-5.2, 7.46, 8.34], [0.0, 9.61, 9.27], [-5.21, 8.56, 10.03], [-1.73, 12.05, 10.73], [-1.73, 9.6, 11.77], [-1.73, 11.22, 12.18], [0.0, 11.47, 12.72], [-1.73, 12.91, 13.47], [-5.2, 8.55, 14.0], [-1.73, 10.18, 14.4], [-5.2, 7.72, 15.46], [-1.73, 11.2, 16.13], [0.0, 10.07, 16.81], [-1.73, 12.23, 17.87], [-1.73, 13.86, 18.27], [-1.73, 9.5, 18.8], [0.0, 10.94, 19.55], [-1.73, 11.25, 20.06], [-1.74, 12.85, 20.51], [-1.67, 10.45, 21.53], [-3.24, 9.31, 22.29], [-4.02, 7.8, 23.3], [0.1, 10.53, 24.96], [-5.19, 7.5, 24.43], [-1.54, 12.42, 23.77], [0.0, 5.67, 7.22], [1.74, 5.91, 7.87], [1.74, 7.46, 8.34], [1.74, 4.99, 9.27], [1.73, 8.56, 10.03], [0.0, 7.42, 10.73], [0.0, 4.98, 11.77], [0.0, 6.6, 12.18], [1.73, 6.85, 12.72], [0.0, 8.28, 13.47], [1.73, 8.55, 14.0], [0.0, 5.56, 14.4], [1.73, 7.72, 15.46], [0.0, 6.58, 16.13], [1.73, 5.45, 16.81], [0.0, 7.61, 17.87], [0.0, 9.24, 18.27], [0.0, 4.88, 18.8], [1.73, 6.32, 19.55], [0.0, 6.57, 20.07], [-0.0, 8.2, 20.43], [-0.03, 5.74, 21.52], [-1.78, 4.61, 22.24], [1.67, 8.17, 22.87], [1.77, 5.64, 23.82], [1.7, 7.2, 24.25], [0.11, 7.48, 25.05], [-3.47, 5.67, 7.22], [-1.73, 5.91, 7.87], [-1.73, 7.46, 8.34], [-1.73, 4.99, 9.27], [-1.74, 8.56, 10.03], [-3.47, 7.42, 10.73], [-3.47, 4.98, 11.77], [-3.47, 6.6, 12.18], [-1.73, 6.85, 12.72], [-3.47, 8.28, 13.47], [-1.73, 8.55, 14.0], [-3.47, 5.56, 14.4], [-1.73, 7.72, 15.46], [-3.47, 6.58, 16.13], [-1.73, 5.45, 16.81], [-3.47, 7.61, 17.87], [-3.47, 9.24, 18.27], [-3.47, 4.88, 18.8], [-1.73, 6.32, 19.55], [-3.46, 6.62, 20.06], [-3.43, 8.22, 20.51], [-3.47, 5.76, 21.5], [0.09, 9.29, 22.09], [-1.45, 8.43, 23.01], [-1.77, 5.77, 23.86], [-1.54, 7.34, 24.29], [-2.38, 7.66, 25.76], [-5.2, 10.29, 7.22], [-3.47, 10.53, 7.87], [-3.46, 12.08, 8.34], [-3.47, 9.61, 9.27], [3.47, 3.94, 10.03], [1.74, 2.8, 10.73], [-5.2, 9.6, 11.77], [1.74, 1.97, 12.18], [-3.47, 11.47, 12.72], [1.73, 3.66, 13.47], [3.47, 3.93, 14.0], [-5.2, 10.18, 14.4], [3.47, 3.1, 15.46], [1.73, 1.96, 16.13], [-3.47, 10.07, 16.81], [1.73, 2.99, 17.87], [1.73, 4.62, 18.27], [-5.2, 9.5, 18.8], [-3.47, 10.94, 19.55], [1.72, 1.87, 20.16], [1.68, 3.5, 20.52], [-5.21, 10.26, 21.6], [4.91, 4.56, 22.31], [3.18, 3.5, 22.85], [-3.32, 10.34, 24.18], [-3.5, 11.98, 24.35], [1.7, 2.92, 24.88], [3.47, 5.67, 7.22], [0.0, 1.29, 7.87], [0.0, 2.84, 8.34], [0.0, 0.37, 9.27], [-0.0, 3.94, 10.03], [-1.73, 2.8, 10.73], [3.47, 4.98, 11.77], [3.47, 6.6, 12.18], [0.0, 2.22, 12.72], [-1.73, 3.66, 13.47], [0.0, 3.93, 14.0], [3.47, 5.56, 14.4], [0.0, 3.1, 15.46], [3.47, 6.58, 16.13], [0.0, 0.83, 16.81], [-1.73, 2.99, 17.87], [-1.73, 4.62, 18.27], [3.47, 4.88, 18.8], [0.0, 1.7, 19.55], [3.47, 6.6, 20.09], [-1.73, 3.6, 20.48], [3.47, 5.8, 21.53], [1.5, 4.48, 22.25], [-0.19, 3.55, 23.16], [-0.19, 1.05, 24.1], [-0.1, 2.6, 24.57], [-2.0, 3.03, 25.03], [-0.05, 6.6, 43.2], [2.06, 5.78, 42.6], [1.55, 8.2, 41.02], [-0.3, 6.72, 39.52], [1.82, 5.91, 38.85], [-0.34, 6.73, 37.09], [1.78, 5.92, 36.43], [1.43, 8.27, 34.93], [-0.37, 6.75, 33.42], [1.75, 5.94, 32.77], [-0.55, 6.73, 30.9], [1.64, 5.89, 30.34], [1.27, 7.92, 29.08], [-0.6, 6.93, 27.44], [1.46, 6.01, 26.85], [2.26, 3.52, 43.2], [-2.56, 11.95, 42.6], [3.86, 5.12, 41.02], [2.01, 3.64, 39.52], [-2.81, 12.07, 38.85], [1.97, 3.65, 37.09], [-2.84, 12.08, 36.43], [3.74, 5.18, 34.93], [1.94, 3.67, 33.42], [-2.88, 12.1, 32.77], [2.01, 3.62, 31.02], [-2.82, 12.19, 30.31], [3.63, 5.18, 28.7], [1.77, 3.79, 27.25], [-2.98, 12.35, 26.08], [-1.5, 2.75, 43.2], [0.62, 1.93, 42.6], [0.1, 4.35, 41.02], [-1.75, 2.87, 39.52], [0.37, 2.05, 38.85], [-1.78, 2.88, 37.09], [0.34, 2.07, 36.43], [-0.02, 4.41, 34.93], [-1.82, 2.9, 33.42], [0.3, 2.08, 32.77], [-1.81, 2.84, 30.99], [0.31, 2.16, 30.36], [0.06, 4.23, 29.0], [-2.14, 2.96, 27.5], [-0.07, 2.43, 26.5], [-2.37, 9.68, 43.2], [-0.25, 8.87, 42.6], [-0.76, 11.28, 41.02], [-2.61, 9.8, 39.52], [-0.5, 8.99, 38.85], [-2.65, 9.81, 37.09], [-0.53, 9.0, 36.43], [-0.88, 11.35, 34.93], [-2.69, 9.83, 33.42], [-0.56, 9.02, 32.77], [-2.69, 9.92, 30.93], [-0.61, 9.01, 30.26], [-0.93, 12.13, 28.62], [-2.87, 9.79, 26.93], [-0.77, 9.32, 27.69], [-6.12, 8.91, 43.2], [-4.01, 8.1, 42.6], [-4.52, 10.51, 41.02], [-6.37, 9.03, 39.52], [-4.26, 8.22, 38.85], [-6.41, 9.04, 37.09], [-4.29, 8.23, 36.43], [-4.64, 10.58, 34.93], [-6.44, 9.06, 33.42], [-4.32, 8.25, 32.77], [-6.48, 9.14, 31.04], [-4.38, 8.34, 30.29], [-4.78, 10.69, 28.39], [-6.67, 9.34, 27.22], [-4.91, 8.42, 25.94], [-3.81, 5.83, 43.2], [-1.69, 5.01, 42.6], [-2.21, 7.43, 41.02], [-4.06, 5.95, 39.52], [-1.94, 5.14, 38.85], [-4.1, 5.96, 37.09], [-1.98, 5.15, 36.43], [-2.33, 7.5, 34.93], [-4.13, 5.98, 33.42], [-2.01, 5.17, 32.77], [-4.2, 5.99, 30.84], [-2.1, 5.05, 30.29], [-2.95, 7.94, 28.5], [-4.31, 6.3, 27.26], [-2.27, 5.28, 27.69]], "largest_force_eV_per_A": 0.057}, "notes_on_the_results": {"warnings": ["The joined cell has rearranged, moving an atom of O in MgV₂O₆ by 1.4 Å, and another search could end elsewhere.", "The crystals have begun to react or mix, and the values include that. These atoms have lost at least half of their shortest bonds to their own crystal, and are bonded to the other: 1 O of MgV₂O₆ (from V to La)."]}, "run_times": ["structure search with the learned potential PET-MAD and D3 (225 atoms): 411 s on 16 vCPUs (Intel Xeon).", "r²SCAN+rVV10 potentials and edges of a bulk crystal in our DFT code, 2 runs (5 to 9 atoms): 6 s each on 16 vCPUs (AMD EPYC).", "HSE06 band edges of a bulk crystal in our DFT code, 2 runs (5 to 9 atoms): 7 to 11 s each on 16 vCPUs (AMD EPYC, Intel Xeon).", "r²SCAN+rVV10 relaxation of a slab in our DFT code, 3 runs (90 to 225 atoms): 161 to 758 s each on 16 vCPUs (AMD EPYC, Intel Xeon).", "r²SCAN+rVV10 single point of a slab in our DFT code, 3 runs (90 to 225 atoms): 80 to 316 s each on 16 vCPUs (AMD EPYC)."]}